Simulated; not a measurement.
{"material": "I4/mmm MoSi₂(001) on P6₃mc CuI(11-20)", "family": "metals on semiconductors and insulators", "design": {"substrate": "CuI P6_3mc", "film": "MoSi2", "fit": 1}, "method": "One abrupt interface between two stoichiometric slabs in vacuum, at 0 K, with the film strained to the substrate. Indices are on the axes of each space group's standard setting. Each crystal was relaxed beforehand in r²SCAN+rVV10 in VASP. The learned potential PET-MAD ranked its faces and endings, and with D3 chose the arrangement, and but for magnetic metals and some other magnets set the film's thinning and inner displacements and each slab's far face, which DFT holds as they are. r²SCAN+rVV10 in our DFT code (PAW, 480 eV, dipole correction) relaxed up to 6 Å on each side of the interface, and the same atoms of each slab alone, for up to three pairs of endings. The values are those of the pair with the highest work of separation less the cost of its two cuts, which is the potential's less what the bare slabs gain in DFT. Band edges are those of the unstrained bulk crystals in HSE06, plus any spin–orbit shift from r²SCAN in VASP, lined up by the atoms' potentials in each slab's middle, and followed to the interface along any field there.", "check_against_measurements": {"summary": "The barriers were compared with published measurements on 249 pairs, whatever face was measured and with a pair's two barriers related by its measured gap, and were 0.45 eV off for electrons and 0.53 for holes (root mean square), with the largest misses on wide gaps. Their differences between two substrates under one metal beat predicting none, though for electrons only narrowly without the gaps of over 5 eV, but those between two metals on one substrate didn't: they were 0.44 eV off against 0.38, though 70% of those measured at 0.2 eV or more had the right sign. The works were compared with those of 62 pairs, mostly from liquid drops on ceramics or glass and then raised by 28% (the median by which the solid metals' calculated surface energies exceed their liquids' measured surface tensions), and were 0.76 J/m² too high on average, most of all on nitrides, SiC and diamond, and their differences were worse than predicting none (1.04 against 0.54 J/m²). The dipole is unchecked. Where two metals' barriers were calculated to differ by 0.65 eV or more, the measured difference was typically a third of that, so a ranking of metals is the calculation's, and may not hold in real contacts. The 25 electron barriers that were calculated at 0.6 eV or less, with 1.5 eV or more for holes, were 0.5 eV too low on average. About a fifth of the library was added after this comparison: most of its magnets, ordered alloys and semimetals, every crystal of over 24 atoms, and those with Pr, Nd or a noble gas. Eleven electron barriers with those metals, seven of them Cr's, were then 0.77 eV off, or 0.43 without Cr on BN, which was 2.2 eV too low. Three more were stopped unfinished.", "properties": {"electron barrier": {"bar": "missed, with an error in a change of substrate of 0.63 eV, against a bar of 0.40 and 1.31 for predicting no change", "least_change_taken_as_resolved": "0.65 eV"}, "hole barrier": {"bar": "missed, with an error in a change of substrate of 0.80 eV, against a bar of 0.40 and 1.71 for predicting no change", "least_change_taken_as_resolved": "0.8 eV"}}, "failed": {"a barrier's change between two metals on one substrate": "an error of 0.44 eV, against a bar of 0.40 and 0.38 for predicting no change", "work of separation": "an error in a change of 1.04 J/m², against a bar of 0.45 and 0.54 for predicting no change"}}, "known_limit": "Against measurements of liquid metals on crystals with a gap, this method's works of separation did worse than predicting no change. They are those of ideal, clean faces, and can be many times the measured ones, above all on diamond, SiC and nitrides.", "warnings": ["Nothing tests how far the two crystals would react in time, or whether this interface could be grown. Other faces, endings or oxygen contents can give very different values."], "caution": "Some of these results are doubtful; see the notes after them.", "substrate": {"formula": "CuI", "space_group": "P6_3mc", "lattice_lengths_A": [4.216, 4.216, 6.964], "face": "(11-20)", "cells_in_the_ending": 1, "outer_planes_before_relaxing": "Cu₂I₂, Cu₂I₂ at 2.1 Å", "on_the_relaxed_bare_face": "each element's outermost atom lies at a depth of 0.0 Å for I and 1.3 Å for Cu", "hse06_gap_eV": 2.59, "r2scan_rvv10_gap_without_spin_orbit_coupling_eV": 1.72, "spin_orbit_coupling_included": true, "bare_ionisation_energy_eV": 5.42, "bare_electron_affinity_eV": 2.82}, "film": {"formula": "MoSi2", "space_group": "I4/mmm", "lattice_lengths_A": [3.198, 3.198, 7.817], "face": "(001)", "cells_in_the_ending": 1, "outer_planes_before_relaxing": "Si, Mo at 1.3 Å, Si at 2.6 Å", "on_the_relaxed_bare_face": "each element's outermost atom lies at a depth of 0.0 Å for Si and 1.2 Å for Mo", "note": "The lattice lengths are the unstrained crystal's, and the bare levels the strained film's.", "bare_work_function_eV": 4.6}, "fit": "5 cells of MoSi₂(001) on 1 of CuI(11-20), with [2-10] along [0001], in 50.9 Å² and 81 atoms; the film is strained by +2.1% and −2.6% in the plane and +0.5% along its normal", "values": {"electron_barrier_eV": 2.07, "hole_barrier_eV": 0.53, "work_of_separation_J_per_m2": 0.94, "shortest_distance_across_A": 2.27, "interface_dipole_eV": -0.28}, "standard_errors": {"electron_barrier_eV": 0.2, "hole_barrier_eV": 0.2, "interface_dipole_eV": 0.2}, "definitions": {"electron_barrier_eV": "The substrate's conduction edge less the Fermi level.", "hole_barrier_eV": "The Fermi level less the substrate's valence edge.", "work_of_separation_J_per_m2": "The energy to part the interface into two relaxed slabs, with the film still strained.", "shortest_distance_across_A": "The shortest distance between an atom of the substrate and one of the film.", "interface_dipole_eV": "How far joining raises the film's levels against the substrate's, from where a common vacuum level puts them.", "standard_errors": "Rough allowances for tied endings, a field in a slab, charge in r²SCAN's bands or a semimetal's gap on the k-mesh. They aren't statistical, and leave out the method's own error."}, "search": ["the learned potential PET-MAD, with D3's dispersion, relaxed 32 placings, and has a work of separation of 0.93 J/m² for this one", "CuI ends, before relaxing and in one cell of its face, in Cu₂I₂, Cu₂I₂ at 2.1 Å", "MoSi₂ ends, before relaxing and in one cell of its face, in Si, Mo at 1.3 Å, Si at 2.6 Å"], "other_endings": [], "bonding": "shortest distance across 2.27 Å (Si–Cu, the film's atom first); contacts within 1.17 times their covalent radii and 0.7 Å of both atoms' shortest: Si–Cu 7.9 per nm² at 2.27–2.33 Å, Si–I 2.0 per nm² at 2.79 Å, Mo–Cu 2.0 per nm² at 2.82 Å", "structure": {"cell_A": [[6.964, 0.0, 0.0], [0.0, 7.302, 0.0], [0.0, 0.0, 43.2]], "symbols": "Cu Cu I I Cu Cu I I Cu Cu I I Cu Cu I I Cu Cu I I Cu Cu I I Cu Cu I I Cu Cu I I Cu Cu I I Si Mo Si Si Mo Si Si Mo Si Si Mo Si Si Mo Si Si Mo Si Si Mo Si Si Mo Si Si Mo Si Si Mo Si Si Mo Si Si Mo Si Si Mo Si Si Mo Si Si Mo Si", "substrate_atoms": 36, "positions_from_the_learned_potential_A": [[6.94, 4.19, 7.95], [3.45, 3.12, 7.93], [4.8, 4.86, 6.67], [1.31, 2.45, 6.67], [0.1, 1.65, 8.72], [3.58, 5.67, 8.72], [4.59, 1.03, 8.89], [1.11, 6.29, 8.89], [0.1, 4.87, 10.75], [3.58, 2.44, 10.75], [4.48, 4.84, 11.0], [1.0, 2.47, 11.01], [0.0, 1.22, 13.04], [3.48, 6.09, 13.04], [4.38, 1.22, 13.04], [0.9, 6.09, 13.04], [0.0, 4.87, 15.14], [3.48, 2.43, 15.14], [4.38, 4.87, 15.14], [0.9, 2.43, 15.14], [0.0, 1.22, 17.25], [3.48, 6.09, 17.25], [4.38, 1.22, 17.25], [0.9, 6.09, 17.25], [0.04, 4.91, 19.41], [3.54, 2.41, 19.41], [4.41, 4.88, 19.35], [0.94, 2.46, 19.3], [6.92, 1.03, 21.21], [3.46, 6.23, 21.34], [4.41, 1.3, 21.53], [0.91, 6.0, 21.55], [6.37, 3.69, 24.88], [2.87, 3.37, 24.95], [4.4, 5.06, 23.54], [1.01, 2.31, 23.37], [5.04, 2.88, 36.53], [5.74, 5.07, 35.28], [5.04, 2.88, 34.03], [4.34, 0.69, 32.72], [5.04, 2.88, 31.45], [5.74, 5.08, 30.15], [5.05, 2.88, 28.87], [5.75, 5.05, 27.57], [4.89, 2.77, 26.32], [6.44, 7.26, 36.53], [0.17, 2.15, 35.28], [6.44, 7.26, 34.03], [5.74, 5.07, 32.72], [6.43, 7.26, 31.45], [0.16, 2.15, 30.16], [6.44, 7.26, 28.85], [0.16, 2.16, 27.6], [6.44, 7.26, 26.34], [2.26, 1.42, 36.53], [2.95, 3.61, 35.28], [2.26, 1.42, 34.03], [1.56, 6.53, 32.72], [2.26, 1.42, 31.45], [2.95, 3.61, 30.18], [2.25, 1.43, 28.89], [2.95, 3.62, 27.64], [2.28, 1.47, 26.39], [3.65, 5.8, 36.53], [4.35, 0.69, 35.28], [3.65, 5.8, 34.03], [2.95, 3.61, 32.72], [3.65, 5.8, 31.45], [4.35, 0.69, 30.16], [3.66, 5.79, 28.88], [4.35, 0.66, 27.6], [3.65, 5.75, 26.4], [0.87, 4.34, 36.53], [1.56, 6.53, 35.28], [0.86, 4.34, 34.03], [0.17, 2.15, 32.72], [0.86, 4.34, 31.45], [1.56, 6.53, 30.16], [0.86, 4.34, 28.87], [1.57, 6.56, 27.59], [0.99, 4.46, 26.33]], "relaxed_positions_A": [[6.94, 4.19, 7.95], [3.45, 3.12, 7.93], [4.8, 4.86, 6.67], [1.31, 2.45, 6.67], [0.1, 1.65, 8.72], [3.58, 5.67, 8.72], [4.59, 1.03, 8.89], [1.11, 6.29, 8.89], [0.1, 4.87, 10.75], [3.58, 2.44, 10.75], [4.48, 4.84, 11.0], [1.0, 2.47, 11.01], [0.0, 1.22, 13.04], [3.48, 6.09, 13.04], [4.38, 1.22, 13.04], [0.9, 6.09, 13.04], [0.0, 4.87, 15.14], [3.48, 2.43, 15.14], [4.38, 4.87, 15.14], [0.9, 2.43, 15.14], [0.0, 1.22, 17.25], [3.48, 6.09, 17.25], [4.38, 1.22, 17.25], [0.9, 6.09, 17.25], [-0.05, 4.93, 19.38], [3.46, 2.41, 19.37], [4.32, 4.88, 19.4], [0.87, 2.48, 19.29], [6.7, 0.97, 21.02], [3.27, 6.22, 21.36], [4.23, 1.29, 21.55], [0.73, 6.0, 21.58], [6.44, 3.89, 24.86], [2.32, 3.24, 24.89], [4.09, 5.04, 23.67], [0.64, 2.3, 23.23], [5.22, 2.91, 36.57], [5.92, 5.1, 35.32], [5.22, 2.91, 34.06], [4.52, 0.72, 32.76], [5.22, 2.91, 31.48], [5.91, 5.11, 30.18], [5.22, 2.91, 28.88], [5.9, 5.06, 27.56], [5.15, 2.82, 26.4], [6.61, 7.3, 36.57], [0.34, 2.18, 35.32], [6.61, 7.29, 34.06], [5.91, 5.1, 32.76], [6.61, 7.3, 31.48], [0.34, 2.18, 30.18], [6.62, 7.3, 28.85], [0.35, 2.2, 27.65], [6.62, 7.29, 26.31], [2.44, 1.45, 36.57], [3.13, 3.64, 35.32], [2.43, 1.45, 34.06], [1.74, 6.56, 32.76], [2.43, 1.45, 31.48], [3.13, 3.65, 30.19], [2.44, 1.47, 28.88], [3.1, 3.64, 27.57], [2.47, 1.45, 26.36], [3.83, 5.83, 36.57], [4.52, 0.72, 35.32], [3.83, 5.83, 34.06], [3.13, 3.64, 32.76], [3.83, 5.83, 31.48], [4.53, 0.72, 30.18], [3.82, 5.82, 28.88], [4.55, 0.69, 27.56], [3.81, 5.79, 26.35], [1.04, 4.37, 36.57], [1.74, 6.57, 35.32], [1.04, 4.37, 34.06], [0.34, 2.18, 32.76], [1.04, 4.37, 31.48], [1.73, 6.57, 30.18], [1.03, 4.36, 28.87], [1.75, 6.62, 27.54], [1.08, 4.54, 26.37]], "largest_force_eV_per_A": 0.035}, "notes_on_the_results": {"warnings": ["The Fermi level has reached r²SCAN's own valence band, whose carriers hold it back, so the barriers are less sure. The edges are read just behind the relaxed atoms.", "The joined cell has rearranged, moving an atom of Cu in CuI by 1.9 Å, and another search could end elsewhere.", "Alone, the slab of CuI has rearranged, moving an atom of Cu by 1.4 Å. Its bare levels are that slab's, and the work is measured against it."]}, "run_times": ["structure search with the learned potential PET-MAD and D3 (81 atoms): 152 s on 16 vCPUs (AMD EPYC).", "r²SCAN+rVV10 potentials and edges of a bulk crystal in our DFT code (4 atoms): 6 s on 16 vCPUs (AMD EPYC).", "HSE06 band edges of a bulk crystal in our DFT code (4 atoms): 8 s on 16 vCPUs (AMD EPYC).", "r²SCAN+rVV10 relaxation of a slab in our DFT code, 3 runs (36 to 81 atoms): 26 to 353 s each on 16 vCPUs (AMD EPYC, Intel Xeon).", "r²SCAN+rVV10 single point of a slab in our DFT code, 3 runs (36 to 81 atoms): 17 to 251 s each on 16 vCPUs (AMD EPYC)."]}